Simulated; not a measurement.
{"property": "nucleation of a metal on a surface: a small cluster, flat against heaped", "metal": "Ti", "atoms": 3, "substrate": "α-cristobalite SiO₂(101) with 4.9 single silanols per nm²", "series": ["Ti clusters on α-cristobalite SiO₂(101) with 4.9 single silanols per nm², by the number of atoms", "Clusters of 3 atoms on α-cristobalite SiO₂(101) with 4.9 single silanols per nm², by the metal", "Clusters of 3 Ti atoms, by the substrate"], "slab": "The slab was cut from the bulk crystal, with two sheets of tetrahedra. Its lowest layers are held at the bulk's places, and their cut bonds are capped with H. Its top was annealed with the learned potential PET-MAD-S 1.6, and r²SCAN+rVV10 then chose among several forms. Its cell has 112 atoms.", "method": "Plane-wave PAW DFT, with a dipole correction, a 2×2 k-mesh and 0.03 eV of Gaussian smearing, from which the energies are extrapolated to none. r²SCAN+rVV10 (cutoff 570 eV) chose the structures. PBEsol (510 eV) and rev-vdW-DF2 (510 eV) relaxed those again wherever they give a value, with no wider search. All are on r²SCAN+rVV10's lattice. In the DFT code each final energy had a search for lower electronic states with collinear spins, which doesn't try every magnetic order. There is no spin–orbit, zero-point or thermal term, and no vibrations were calculated. The free atom is in each method's lowest state, which needn't be the real atom's.", "search": "The learned potentials PET-MAD-S v1.6.0 and PET-OMat-S v1.0.0 (with D3) and a third one relaxed 474 random, grown and altered starts, some of them as deep as the lone adatom, and any that split or came within 4.3 Å of its periodic image was dropped. r²SCAN+rVV10 at 450 eV on a 1×1 k-mesh shifted off Γ began to relax 45 of their low structures, and went on with 9, of which 5 had the full settings. A potential also chose some of the relaxations' steps, but every structure here ends on DFT's own forces (at most 0.06 eV/Å, or 0.08 in the other relaxed methods).", "definitions": "A cluster is heaped if an atom sits on top of others, or stands over 1.2 Å above one and clearly further from the slab, so an upright one counts. Any other is called flat, and can be tilted, puckered or even three-dimensional. Either may be a saddle. One under which a bond of the slab has parted counts apart, as reacted. Reactions, alloying and defects weren't searched for. But for their difference, the energies are of the lower of flat and heaped, and a positive binding is a gain.", "known_errors": "This method missed our own marks against measurements. In r²SCAN+rVV10, dimers' binding on metals had a median error of 47% (0.09 eV; always guessing the measured median gives 34%), too strong in 6 of 14, with the right sign in 10 of 11 changes over 0.1 eV. Lone atoms' binding, nearly all on metals, had a median error of 26% (0.53 eV; always guessing the measured median gives 15%), too strong in 21 of 26, with the right sign in 48 of 62 changes over 0.1 eV. Whether the flat cluster of six is the lower gave the observed wetting in 50 of 59 pairs, and wrongly said 'wets' in 9 and 'does not wet' in 0, while guessing that metals alone are wetted gets 50. No nitride, silica or passivated face was among these. A search of twice the effort from another seed, on 25 random pairs of this sort, ended over 0.1 eV lower for 8 of 129 structures and as much higher for 1 (by at most 1.2 eV, or 11% of that one's binding against free atoms). It found 6 forms that the first hadn't, and missed 3. With a denser mesh (and a metal one layer thicker) or a wider sheet, the binding per atom of 12 clusters of four against free atoms moved by at most 0.09 eV (2%). Heaped less flat moved by at most 0.11 eV (10% of its mean size), but for one case whose new search missed the lowest heap, by 2.0 eV.", "doubts": ["Some of these results are doubtful; see the notes after them."], "note": "Its flat form's atoms differ in height by 1.1 Å, so that form isn't a level layer.", "energies_eV": {"heaped less flat, for the whole cluster (positive if flat is lower)": {"r²SCAN+rVV10": 0.85, "PBEsol": 0.8, "rev-vdW-DF2": 0.79}, "binding per atom, against lone adatoms": {"r²SCAN+rVV10": 1.34, "PBEsol": 1.81, "rev-vdW-DF2": 1.62}, "binding of the last atom, against a lone adatom": {"r²SCAN+rVV10": 1.35, "PBEsol": 1.67, "rev-vdW-DF2": 1.64}, "energy per atom over the bulk metal": {"r²SCAN+rVV10": 2.59, "PBEsol": 2.66, "rev-vdW-DF2": 2.54}, "binding per atom, against free atoms": {"r²SCAN+rVV10": 2.29, "PBEsol": 3.16, "rev-vdW-DF2": 2.85}}, "agreement_on_the_sign": {"heaped less flat, for the whole cluster (positive if flat is lower)": "all 3 methods agree", "binding per atom, against lone adatoms": "all 3 methods agree"}, "reacted_over_the_lowest_intact_in_r²SCAN+rVV10_eV": -6.26, "structures_in_r²SCAN+rVV10": {"surface_cell_ang": [[12.86, 0.0], [-2.05, 12.69]], "flat": {"shape": "planar", "raised_atoms": 0, "distances_between_neighbours_ang": [2.51, 2.55, 2.59], "each_atom's_nearest_in_the_slab_ang": ["O 2.02", "O 2.06", "O 2.25, O 2.30"], "heights_over_the_clean_slab's_highest_atom_but_H_ang": [1.43, 0.67, 0.34], "largest_move_of_a_slab_atom_but_H_ang": 1.06, "bader_charge_e": 1.41, "atoms'_Hirshfeld_moments_muB": [-0.8, 0.9, 1.9], "moment_of_the_cell_muB": 2.0, "highest_filled_and_lowest_empty_level_on_the_mesh_from_the_vacuum_eV": [-3.36, -2.58], "binding_within_the_cluster_lifted_off_and_frozen_eV": 3.46, "binding_of_that_frozen_cluster_to_the_slab_eV": 3.4, "distance_to_its_periodic_image_ang": 10.4, "atoms_from_its_middle_ang": ["Ti -0.33 -1.29 0.61", "Ti 1.39 0.36 -0.14", "Ti -1.06 0.93 -0.47"], "nearest_slab_atoms_ang": ["O -0.90 -2.33 -1.03", "O 1.61 0.05 -2.16", "O -1.04 -0.06 -2.49", "O -3.28 1.47 -0.78", "Si 0.21 -1.07 -1.85", "H -0.63 -3.26 -1.13", "H -3.87 0.72 -0.61", "H -2.84 -1.86 -0.71", "O -2.04 3.13 -2.17", "Si -3.36 2.20 -2.27", "Si 2.60 0.82 -3.19"]}, "heaped": {"shape": "planar", "raised_atoms": 1, "distances_between_neighbours_ang": [2.4, 2.42, 2.51], "each_atom's_nearest_in_the_slab_ang": ["H 3.06, H 3.18", "O 2.16", "O 2.24, O 2.39, Si 2.51, O 2.56"], "heights_over_the_clean_slab's_highest_atom_but_H_ang": [2.02, 1.3, -0.37], "largest_move_of_a_slab_atom_but_H_ang": 0.5, "bader_charge_e": 1.17, "atoms'_Hirshfeld_moments_muB": [1.7, 1.7, 0.6], "moment_of_the_cell_muB": 4.0, "highest_filled_and_lowest_empty_level_on_the_mesh_from_the_vacuum_eV": [-3.34, -2.56], "binding_within_the_cluster_lifted_off_and_frozen_eV": 3.62, "binding_of_that_frozen_cluster_to_the_slab_eV": 2.4, "distance_to_its_periodic_image_ang": 10.8, "atoms_from_its_middle_ang": ["Ti 0.20 0.88 1.03", "Ti -0.32 -1.35 0.32", "Ti 0.12 0.47 -1.35"], "nearest_slab_atoms_ang": ["O 0.29 -3.04 -0.88", "O -0.64 -1.00 -2.87", "O 1.92 -0.77 -2.32", "Si 0.62 -1.87 -2.10", "O -1.64 2.05 -2.32", "O 0.74 2.36 -3.03", "H -2.47 0.36 -0.38", "H 0.25 -4.00 -1.03", "H 2.01 2.94 -0.58", "Si -0.73 3.03 -3.27"]}, "reacted": {"shape": "planar", "distances_between_neighbours_ang": [2.52, 2.64, 2.98], "each_atom's_nearest_in_the_slab_ang": ["H 1.86, O 2.00, O 2.07, O 2.14", "H 1.86, H 1.87, O 1.94", "H 1.87, O 2.06, O 2.26"], "heights_over_the_clean_slab's_highest_atom_but_H_ang": [0.21, 1.37, 0.15], "slab_bonds_parted": {"H–O": 2}, "largest_move_of_a_slab_atom_but_H_ang": 1.71, "bader_charge_e": 3.99, "atoms'_Hirshfeld_moments_muB": [1.0, 0.5, -1.5], "moment_of_the_cell_muB": 0.0, "highest_filled_and_lowest_empty_level_on_the_mesh_from_the_vacuum_eV": [-3.32, -2.48], "distance_to_its_periodic_image_ang": 9.9, "atoms_from_its_middle_ang": ["Ti -0.79 1.44 -0.37", "Ti 1.16 0.08 0.79", "Ti -0.38 -1.51 -0.43"], "nearest_slab_atoms_ang": ["H 0.11 1.54 1.26", "H 0.25 -1.46 1.33", "O 2.75 -0.14 -0.30", "O -2.08 2.92 -0.68", "O -1.89 -0.22 -0.95", "O 0.09 1.71 -2.30", "O 1.15 -3.10 -0.94", "O -1.45 -2.16 -2.45", "Si 1.46 0.78 -1.62", "H 3.57 0.36 -0.34", "H 1.98 -2.83 -0.51", "Si -2.31 -0.74 -2.42", "Si -0.98 1.72 -3.51", "Si -2.16 3.88 -1.95"]}}, "lone_adatom": {"binding_against_the_free_atom_eV": {"r²SCAN+rVV10": 0.95, "PBEsol": 1.34, "rev-vdW-DF2": 1.23}, "in_r²SCAN+rVV10": {"each_atom's_nearest_in_the_slab_ang": ["O 2.12, O 2.16"], "heights_over_the_clean_slab's_highest_atom_but_H_ang": [0.7], "largest_move_of_a_slab_atom_but_H_ang": 0.46, "bader_charge_e": 0.42, "atoms'_Hirshfeld_moments_muB": [1.9], "moment_of_the_cell_muB": 2.0, "highest_filled_and_lowest_empty_level_on_the_mesh_from_the_vacuum_eV": [-3.08, -2.03]}}, "free_atom's_unpaired_electrons": {"r²SCAN+rVV10": 4.0, "PBEsol": 4.0, "rev-vdW-DF2": 3.5, "HSE06+D3(BJ)": 2.0}, "bulk_metal_cohesive_energy_eV": {"r²SCAN+rVV10": 4.88, "PBEsol": 5.82, "rev-vdW-DF2": 5.38}, "clean_slab_in_r²SCAN+rVV10": {"band_edges_from_the_vacuum_on_a_2x2_mesh_through_Gamma_eV": [-8.31, -1.59]}, "other_runs": "Those of the lone adatom, the clean slab and the other references are in this pair's record of two atoms, and each smaller cluster's in its own.", "notes_on_the_results": {"doubts": ["Under the flat cluster of 2, a slab atom over 4.5 Å away moved by 1.7 Å, so its energy may include a change of the surface itself.", "An atom of the flat cluster of 2 lies 0.7 Å below the slab's highest atom but H, and so in the surface or a hollow of it.", "Under the heaped cluster, a slab atom over 4.5 Å away moved by 1.0 Å, so its energy may include a change of the surface itself.", "With 2 and 3 Ti a reacted structure lies lower in r²SCAN+rVV10, so the intact ones that the energies use are only metastable."]}, "run_times": ["relaxations with a learned potential, and not DFT, 4 runs (115 atoms): 1 to 23 s each on one shared H100.", "search for a cluster's structures on the learned potential PET-MAD-S v1.6.0 (115 atoms): 1,282 s on 8 vCPUs (AMD EPYC).", "search for a cluster's structures on the learned potential PET-OMat-S v1.0.0 (115 atoms): 2,140 s on 8 vCPUs (AMD EPYC).", "r²SCAN+rVV10 points of a first look at a cluster, in the DFT code, 13 runs (115 atoms): 100 to 701 s each on 8 vCPUs (AMD EPYC, AMD EPYC 9755, Intel Xeon).", "r²SCAN+rVV10 points of a first look at a cluster (first steps chosen on PET-MAD-S v1.6.0, corrected to them), in the DFT code, 8 runs (115 atoms): 212 to 1,089 s each on 8 vCPUs (AMD EPYC, Intel Xeon).", "r²SCAN+rVV10 points of a first look at a cluster (first steps chosen on PET-OMat-S v1.0.0, corrected to them), in the DFT code, 9 runs (115 atoms): 141 to 393 s each on 8 vCPUs (AMD EPYC).", "r²SCAN+rVV10 points that relax a cluster, in the DFT code, 6 runs (115 atoms): 356 to 756 s each on 8 vCPUs (AMD EPYC, AMD EPYC 9755, Intel Xeon).", "r²SCAN+rVV10 points that relax a cluster (first steps chosen on PET-OMat-S v1.0.0, corrected to them), in the DFT code (115 atoms): 566 s on 8 vCPUs (AMD EPYC).", "r²SCAN+rVV10 points that relax a cluster, with the search for lower states, in the DFT code, 4 runs (115 atoms): 567 to 2,180 s each on 16 vCPUs (AMD EPYC, Intel Xeon).", "search for a cluster's structures at the lone adatom's depth, on the learned potential PET-MAD-S v1.6.0, 3 runs (115 atoms): 203 to 377 s each on 16 vCPUs (AMD EPYC, Intel Xeon).", "search for a cluster's structures at the lone adatom's depth, on the learned potential PET-OMat-S v1.0.0, 3 runs (115 atoms): 156 to 291 s each on 16 vCPUs (AMD EPYC, Intel Xeon).", "r²SCAN+rVV10 points of a first look at a cluster (first steps chosen on PET-MAD-S v1.6.0, corrected to them), in the DFT code, 7 runs (115 atoms): 22 to 50 s each on one H100.", "r²SCAN+rVV10 points of a first look at a cluster (first steps chosen on PET-OMat-S v1.0.0, corrected to them), in the DFT code, 8 runs (115 atoms): 20 to 48 s each on one H100.", "r²SCAN+rVV10 points that relax a cluster (first steps chosen on PET-MAD-S v1.6.0, corrected to them), in the DFT code, 2 runs (115 atoms): 42 to 47 s each on one H100.", "r²SCAN+rVV10 points that relax a cluster, with the search for lower states (first steps chosen on PET-MAD-S v1.6.0, corrected to them), in the DFT code (115 atoms): 101 s on one H100.", "PBEsol points that relax a cluster, with the search for lower states, in the DFT code, 2 runs (115 atoms): 323 to 373 s each on 16 vCPUs (AMD EPYC).", "rev-vdW-DF2 points that relax a cluster, with the search for lower states, in the DFT code, 2 runs (115 atoms): 370 to 620 s each on 16 vCPUs (AMD EPYC, Intel Xeon).", "r²SCAN+rVV10 single points of a cluster lifted off its slab, with the search for lower states, in the DFT code, 2 runs (3 atoms): 423 to 1,126 s each on 8 vCPUs (AMD EPYC 9755)."]}